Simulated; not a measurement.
{"series": "Competing phases: perovskite ATiO₃ with 2 Pb for A in 8 formula units, with its cations in a quasi-random order, stress-free", "what_changes": "A", "about": "These values are gathered from the members' own records, and the series may have further members that aren't given here. A pair of members is compared in the methods that have both. The methods disagree on it if two put it in opposite orders, each by more than any stated margin, and it's otherwise too close to tell if one is within that margin. Signs are counted likewise. A percentage is null where the mean size is within the margin. Agreement between methods doesn't show that they're right.", "quantities": [{"quantity": "its energy over the compounds into which it could split, in meV per formula unit", "methods_and_checks": ["DFT in VASP at 0 K, in small ordered cells, from structures that the learned potential PET-MAD proposed. Each functional has its own relaxations, but for HSE06, which is on the r²SCAN+rVV10 structures. For such cells it has no check against measurements. A doped cell is one arrangement in one shape of cell, either of which can decide the sign of a change."], "members": [{"member": "Ba", "note": "As the cell repeats, its added Pb atoms form endless rows of sites under 4 Å apart.", "r²SCAN+rVV10": 16.0, "PBEsol": 12.7, "LDA": 9.2, "HSE06": 27.3}, {"member": "Ca", "note": "As the cell repeats, its added Pb atoms form endless rows of sites under 4 Å apart. "}, {"member": "Sr", "note": "As the cell repeats, its added Pb atoms form endless rows of sites under 4 Å apart.", "r²SCAN+rVV10": 17.5, "PBEsol": 14.0, "LDA": 12.0, "HSE06": 31.5}]}]}